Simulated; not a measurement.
{"material": "R32 Ni₃Se₂(10-11) on C2/m AlNbO₄(001)", "family": "metals on semiconductors and insulators", "design": {"substrate": "AlNbO4", "film": "Ni3Se2", "fit": 1}, "method": "One abrupt interface between two stoichiometric slabs in vacuum, at 0 K, with the film strained to the substrate. Indices are on the axes of each space group's standard setting. Each crystal was relaxed beforehand in r²SCAN+rVV10 in VASP. The learned potential PET-MAD ranked its faces and endings, and with D3 chose the arrangement, and but for magnetic metals and some other magnets set the film's thinning and inner displacements and each slab's far face, which DFT holds as they are. r²SCAN+rVV10 in our DFT code (PAW, 480 eV, dipole correction) relaxed up to 6 Å on each side of the interface, and the same atoms of each slab alone, for up to three pairs of endings. The values are those of the pair with the highest work of separation less the cost of its two cuts, which is the potential's less what the bare slabs gain in DFT. Band edges are those of the unstrained bulk crystals in HSE06, plus any spin–orbit shift from r²SCAN in VASP, lined up by the atoms' potentials in each slab's middle, and followed to the interface along any field there.", "check_against_measurements": {"summary": "The barriers were compared with published measurements on 249 pairs, whatever face was measured and with a pair's two barriers related by its measured gap, and were 0.45 eV off for electrons and 0.53 for holes (root mean square), with the largest misses on wide gaps. Their differences between two substrates under one metal beat predicting none, though for electrons only narrowly without the gaps of over 5 eV, but those between two metals on one substrate didn't: they were 0.44 eV off against 0.38, though 70% of those measured at 0.2 eV or more had the right sign. The works were compared with those of 62 pairs, mostly from liquid drops on ceramics or glass and then raised by 28% (the median by which the solid metals' calculated surface energies exceed their liquids' measured surface tensions), and were 0.76 J/m² too high on average, most of all on nitrides, SiC and diamond, and their differences were worse than predicting none (1.04 against 0.54 J/m²). The dipole is unchecked. Where two metals' barriers were calculated to differ by 0.65 eV or more, the measured difference was typically a third of that, so a ranking of metals is the calculation's, and may not hold in real contacts. The 25 electron barriers that were calculated at 0.6 eV or less, with 1.5 eV or more for holes, were 0.5 eV too low on average. About a fifth of the library was added after this comparison: most of its magnets, ordered alloys and semimetals, every crystal of over 24 atoms, and those with Pr, Nd or a noble gas. Eleven electron barriers with those metals, seven of them Cr's, were then 0.77 eV off, or 0.43 without Cr on BN, which was 2.2 eV too low. Three more were stopped unfinished.", "properties": {"electron barrier": {"bar": "missed, with an error in a change of substrate of 0.63 eV, against a bar of 0.40 and 1.31 for predicting no change", "least_change_taken_as_resolved": "0.65 eV"}, "hole barrier": {"bar": "missed, with an error in a change of substrate of 0.80 eV, against a bar of 0.40 and 1.71 for predicting no change", "least_change_taken_as_resolved": "0.8 eV"}}, "failed": {"a barrier's change between two metals on one substrate": "an error of 0.44 eV, against a bar of 0.40 and 0.38 for predicting no change", "work of separation": "an error in a change of 1.04 J/m², against a bar of 0.45 and 0.54 for predicting no change"}}, "known_limit": "Against measurements of liquid metals on crystals with a gap, this method's works of separation did worse than predicting no change. They are those of ideal, clean faces, and can be many times the measured ones, above all on diamond, SiC and nitrides. Our DFT code often warns that a k-mesh, which is shifted off Γ, lacks the crystal's symmetry. For 107 bulk crystals with that warning, the HSE06 gaps were within 0.1 eV of VASP's. Its effect on the slabs is untested.", "warnings": ["Nothing tests how far the two crystals would react in time, or whether this interface could be grown. Other faces, endings or oxygen contents can give very different values."], "substrate": {"formula": "AlNbO4", "space_group": "C2/m", "lattice_lengths_A": [12.107, 3.755, 6.469], "face": "(001)", "cells_in_the_ending": 1, "outer_planes_before_relaxing": "AlO₂, NbO at 0.5 Å, O at 2.1 Å, O at 2.4 Å", "on_the_relaxed_bare_face": "each element's outermost atom lies at a depth of 0.0 Å for O, 0.4 Å for Al and 0.6 Å for Nb", "hse06_gap_eV": 5.12, "r2scan_rvv10_gap_without_spin_orbit_coupling_eV": 4.04, "spin_orbit_coupling_included": true, "bare_ionisation_energy_eV": 8.37, "bare_electron_affinity_eV": 3.25}, "film": {"formula": "Ni3Se2", "space_group": "R32", "lattice_lengths_A": [5.96, 5.96, 7.173], "face": "(10-11)", "cells_in_the_ending": 1, "outer_planes_before_relaxing": "NiSe, Ni at 1.1 Å, NiSe at 2.1 Å", "on_the_relaxed_bare_face": "each element's outermost atom lies at a depth of 0.0 Å for Se and 0.3 Å for Ni", "note": "The lattice lengths are the unstrained crystal's, and the bare levels the strained film's.", "bare_work_function_eV": 4.63}, "fit": "4 cells of Ni₃Se₂(10-11) on 3 of AlNbO₄(001), with [1-10-1] along [1-30], in 68.2 Å² and 168 atoms; the film is strained by +1.6% and −4.4% in the plane and +1.6% along its normal", "values": {"electron_barrier_eV": 0.73, "hole_barrier_eV": 4.38, "work_of_separation_J_per_m2": 0.41, "shortest_distance_across_A": 2.1, "interface_dipole_eV": 0.64}, "standard_errors": {}, "definitions": {"electron_barrier_eV": "The substrate's conduction edge less the Fermi level.", "hole_barrier_eV": "The Fermi level less the substrate's valence edge.", "work_of_separation_J_per_m2": "The energy to part the interface into two relaxed slabs, with the film still strained.", "shortest_distance_across_A": "The shortest distance between an atom of the substrate and one of the film.", "interface_dipole_eV": "How far joining raises the film's levels against the substrate's, from where a common vacuum level puts them."}, "search": ["the learned potential PET-MAD, with D3's dispersion, relaxed 32 placings, and has a work of separation of 0.58 J/m² for this one", "AlNbO₄ ends, before relaxing and in one cell of its face, in AlO₂, NbO at 0.5 Å, O at 2.1 Å, O at 2.4 Å", "Ni₃Se₂ ends, before relaxing and in one cell of its face, in NiSe, Ni at 1.1 Å, NiSe at 2.1 Å", "Ni₃Se₂ is chiral, and the search may have laid it in either hand"], "other_endings": [], "bonding": "shortest distance across 2.10 Å (Ni–O, the film's atom first); contacts within 1.17 times their covalent radii and 0.7 Å of both atoms' shortest: Ni–O 1.5 per nm² at 2.10 Å, Se–Nb 1.5 per nm² at 3.14 Å", "structure": {"cell_A": [[-5.632, -6.054, 0.0], [5.632, -6.054, 0.0], [0.0, 0.0, 43.2]], "symbols": "O O Al O Nb O O Nb O Al O O O O Al O Nb O O Nb O Al O O O O Al O Nb O O Nb O Al O O O O Al O Nb O O Nb O Al O O O O Al O Nb O O Nb O Al O O O O Al O Nb O O Nb O Al O O O O Al O Nb O O Nb O Al O O O O Al O Nb O O Nb O Al O O O O Al O Nb O O Nb O Al O O Se Ni Ni Ni Se Se Ni Ni Ni Se Se Ni Ni Ni Se Se Ni Ni Ni Se Se Ni Ni Ni Se Se Ni Ni Ni Se Se Ni Ni Ni Se Se Ni Ni Ni Se Se Ni Ni Ni Se Se Ni Ni Ni Se Se Ni Ni Ni Se Se Ni Ni Ni Se", "substrate_atoms": 108, "positions_from_the_learned_potential_A": [[-0.0, -4.01, 6.57], [3.76, -7.83, 6.71], [0.0, -2.21, 6.95], [0.0, -0.22, 6.83], [-0.0, -5.75, 7.22], [-0.0, -2.32, 8.74], [-0.0, -5.62, 9.01], [-0.0, -2.17, 10.53], [3.75, -7.7, 10.72], [-0.0, -5.76, 10.86], [0.0, -0.05, 11.08], [-0.0, -3.94, 11.11], [-0.0, -2.0, 12.81], [-0.0, -5.88, 12.84], [0.0, -0.18, 13.05], [-1.88, -4.3, 13.22], [-0.0, -3.77, 13.43], [0.0, -0.33, 14.88], [-0.0, -3.63, 15.21], [0.0, -0.19, 16.66], [-0.0, -5.72, 16.87], [-0.0, -3.78, 17.04], [-1.88, -4.13, 17.25], [-0.0, -1.96, 17.28], [-0.01, -0.01, 19.02], [0.01, -3.91, 19.03], [-1.9, -4.26, 19.18], [-1.87, -2.32, 19.41], [0.01, -1.8, 19.52], [-2.14, -4.52, 20.99], [0.12, -1.78, 21.31], [-1.95, -4.46, 22.75], [-0.09, -4.67, 22.78], [-0.2, -1.7, 23.02], [-1.81, -2.45, 23.18], [-2.18, -6.15, 23.72], [-1.88, -10.06, 6.57], [-3.75, -7.83, 6.71], [-1.88, -8.27, 6.95], [-1.88, -6.28, 6.83], [3.75, -5.75, 7.22], [-1.88, -8.37, 8.74], [3.75, -5.62, 9.01], [-1.88, -8.22, 10.53], [-3.76, -7.7, 10.72], [3.75, -5.76, 10.86], [-1.88, -6.11, 11.08], [-1.88, -9.99, 11.11], [-1.88, -8.06, 12.81], [3.75, -5.88, 12.84], [-1.88, -6.23, 13.05], [1.88, -4.3, 13.22], [-1.88, -9.82, 13.43], [-1.88, -6.39, 14.88], [-1.88, -9.68, 15.21], [-1.88, -6.24, 16.66], [3.75, -5.72, 16.87], [-1.88, -9.84, 17.04], [1.88, -4.13, 17.25], [-1.88, -8.01, 17.28], [-1.87, -6.09, 18.96], [-1.87, -9.94, 19.01], [1.9, -4.24, 19.22], [1.91, -2.29, 19.35], [-1.86, -7.83, 19.59], [2.02, -4.33, 21.08], [-1.77, -7.58, 21.41], [1.83, -4.36, 22.86], [-1.92, -9.53, 23.26], [-1.52, -7.72, 23.17], [1.1, -2.63, 23.77], [2.23, -6.07, 23.45], [1.88, -10.06, 6.57], [0.0, -7.83, 6.71], [1.88, -8.27, 6.95], [1.88, -6.28, 6.83], [-3.76, -5.75, 7.22], [1.88, -8.37, 8.74], [-3.76, -5.62, 9.01], [1.87, -8.22, 10.53], [-0.0, -7.7, 10.72], [-3.75, -5.76, 10.86], [1.88, -6.11, 11.08], [1.88, -9.99, 11.11], [1.88, -8.06, 12.81], [-3.75, -5.88, 12.84], [1.88, -6.23, 13.05], [0.0, -10.35, 13.22], [1.88, -9.82, 13.43], [1.88, -6.39, 14.88], [1.88, -9.68, 15.21], [1.88, -6.24, 16.66], [-3.75, -5.72, 16.87], [1.88, -9.84, 17.04], [-0.0, -10.19, 17.25], [1.88, -8.01, 17.28], [1.89, -6.07, 19.02], [1.86, -9.95, 18.99], [-0.01, -10.29, 19.2], [-0.0, -8.34, 19.35], [1.88, -7.84, 19.57], [-0.07, -10.32, 21.09], [1.82, -7.76, 21.38], [-0.07, -10.29, 22.87], [1.8, -9.87, 23.21], [1.98, -7.89, 23.16], [0.16, -8.11, 23.63], [5.41, -6.03, 23.28], [2.83, -4.95, 36.63], [-0.7, -5.81, 36.32], [1.47, -6.49, 35.46], [0.68, -2.59, 34.34], [0.12, -4.9, 34.32], [2.76, -4.88, 32.27], [-0.67, -5.64, 32.24], [1.45, -6.45, 31.18], [0.73, -2.61, 30.11], [0.1, -4.88, 30.08], [2.78, -4.88, 28.11], [-0.67, -5.61, 27.97], [1.44, -6.42, 27.0], [3.58, -5.68, 26.05], [0.12, -4.91, 25.86], [0.02, -1.92, 36.63], [2.12, -8.84, 36.32], [-1.35, -3.47, 35.46], [3.5, -5.62, 34.34], [2.94, -7.93, 34.32], [-0.05, -1.86, 32.27], [2.15, -8.67, 32.24], [-1.37, -3.43, 31.18], [3.57, -5.66, 30.15], [2.94, -7.93, 30.07], [-0.02, -1.89, 27.95], [2.15, -8.67, 27.97], [-1.37, -3.41, 26.81], [0.88, -2.69, 25.74], [2.86, -7.87, 25.86], [0.02, -7.97, 36.63], [2.12, -2.78, 36.32], [-1.35, -9.52, 35.46], [-2.13, -5.62, 34.34], [-2.69, -7.93, 34.32], [-0.05, -7.91, 32.27], [2.15, -2.62, 32.24], [-1.37, -9.48, 31.18], [-2.09, -5.63, 30.1], [-2.71, -7.9, 30.09], [-0.03, -7.88, 28.09], [2.15, -2.61, 28.02], [-1.35, -9.48, 27.06], [0.64, -8.58, 25.87], [-2.63, -7.94, 25.97], [-2.8, -4.95, 36.63], [4.93, -5.81, 36.32], [-4.16, -6.49, 35.46], [0.68, -8.65, 34.34], [0.12, -10.96, 34.32], [-2.87, -4.88, 32.27], [4.96, -5.64, 32.24], [-4.18, -6.45, 31.18], [0.76, -8.68, 30.13], [0.14, -10.94, 30.1], [-2.83, -4.88, 27.95], [5.02, -5.66, 28.06], [-4.17, -6.43, 26.87], [-2.02, -5.73, 25.75], [0.07, -10.87, 25.92]], "relaxed_positions_A": [[-0.0, -4.01, 6.57], [3.76, -7.83, 6.71], [0.0, -2.21, 6.95], [0.0, -0.22, 6.83], [-0.0, -5.75, 7.22], [-0.0, -2.32, 8.74], [-0.0, -5.62, 9.01], [-0.0, -2.17, 10.53], [3.75, -7.7, 10.72], [0.0, -5.76, 10.86], [0.0, -0.05, 11.08], [-0.0, -3.94, 11.11], [0.0, -2.0, 12.81], [0.0, -5.88, 12.84], [0.0, -0.18, 13.05], [-1.88, -4.3, 13.22], [0.0, -3.77, 13.43], [0.0, -0.33, 14.88], [0.0, -3.63, 15.21], [0.0, -0.19, 16.66], [0.0, -5.72, 16.87], [0.0, -3.78, 17.04], [-1.88, -4.13, 17.25], [0.0, -1.96, 17.28], [-0.01, -0.02, 18.99], [0.0, -3.91, 19.02], [-1.91, -4.26, 19.21], [-1.87, -2.33, 19.39], [0.01, -1.81, 19.54], [-2.16, -4.53, 20.99], [0.08, -1.74, 21.33], [-1.97, -4.47, 22.76], [-0.12, -4.64, 22.78], [-0.22, -1.69, 23.07], [-1.82, -2.45, 23.19], [-2.23, -6.15, 23.67], [-1.88, -10.06, 6.57], [-3.75, -7.83, 6.71], [-1.88, -8.27, 6.95], [-1.88, -6.28, 6.83], [3.75, -5.75, 7.22], [-1.88, -8.37, 8.74], [3.75, -5.62, 9.01], [-1.88, -8.22, 10.53], [-3.76, -7.7, 10.72], [3.75, -5.76, 10.86], [-1.88, -6.11, 11.08], [-1.88, -9.99, 11.11], [-1.88, -8.06, 12.81], [3.75, -5.88, 12.84], [-1.88, -6.23, 13.05], [1.88, -4.3, 13.22], [-1.88, -9.82, 13.43], [-1.88, -6.39, 14.88], [-1.88, -9.68, 15.21], [-1.88, -6.24, 16.66], [3.75, -5.72, 16.87], [-1.88, -9.84, 17.04], [1.88, -4.13, 17.25], [-1.88, -8.01, 17.28], [-1.87, -6.09, 18.93], [-1.87, -9.94, 19.0], [1.9, -4.25, 19.25], [1.89, -2.31, 19.34], [-1.88, -7.83, 19.58], [2.0, -4.33, 21.09], [-1.85, -7.59, 21.38], [1.8, -4.35, 22.88], [-1.95, -9.53, 23.25], [-1.57, -7.72, 23.16], [1.1, -2.63, 23.77], [2.18, -6.07, 23.45], [1.88, -10.06, 6.57], [0.0, -7.83, 6.71], [1.88, -8.27, 6.95], [1.88, -6.28, 6.83], [-3.76, -5.75, 7.22], [1.88, -8.37, 8.74], [-3.76, -5.62, 9.01], [1.87, -8.22, 10.53], [-0.0, -7.7, 10.72], [-3.75, -5.76, 10.86], [1.88, -6.11, 11.08], [1.88, -9.99, 11.11], [1.88, -8.06, 12.81], [-3.75, -5.88, 12.84], [1.88, -6.23, 13.05], [0.0, -10.35, 13.22], [1.88, -9.82, 13.43], [1.88, -6.39, 14.88], [1.88, -9.68, 15.21], [1.88, -6.24, 16.66], [-3.75, -5.72, 16.87], [1.88, -9.84, 17.04], [0.0, -10.19, 17.25], [1.88, -8.01, 17.28], [1.89, -6.07, 18.99], [1.85, -9.95, 18.98], [-0.01, -10.29, 19.23], [-0.01, -8.34, 19.36], [1.88, -7.85, 19.58], [-0.07, -10.33, 21.09], [1.88, -7.74, 21.36], [-0.09, -10.27, 22.88], [1.78, -9.87, 23.22], [1.96, -7.89, 23.18], [0.13, -8.12, 23.45], [5.39, -6.01, 23.29], [2.91, -4.96, 36.71], [-0.63, -5.82, 36.41], [1.54, -6.5, 35.54], [0.76, -2.6, 34.43], [0.2, -4.91, 34.41], [2.84, -4.89, 32.36], [-0.59, -5.65, 32.33], [1.52, -6.46, 31.27], [0.79, -2.62, 30.19], [0.16, -4.89, 30.17], [2.82, -4.89, 28.2], [-0.62, -5.62, 28.07], [1.48, -6.44, 27.1], [3.61, -5.69, 26.16], [0.14, -4.95, 25.92], [0.09, -1.93, 36.71], [2.19, -8.84, 36.41], [-1.27, -3.48, 35.54], [3.57, -5.63, 34.43], [3.02, -7.94, 34.41], [0.02, -1.87, 32.36], [2.22, -8.68, 32.33], [-1.29, -3.43, 31.27], [3.63, -5.66, 30.24], [3.01, -7.93, 30.17], [0.02, -1.91, 28.02], [2.24, -8.68, 28.1], [-1.35, -3.44, 26.87], [0.88, -2.71, 25.86], [2.89, -7.88, 25.92], [0.09, -7.98, 36.71], [2.19, -2.79, 36.41], [-1.27, -9.53, 35.54], [-2.06, -5.63, 34.43], [-2.62, -7.94, 34.41], [0.02, -7.92, 32.36], [2.22, -2.62, 32.33], [-1.29, -9.49, 31.27], [-2.03, -5.64, 30.19], [-2.65, -7.92, 30.18], [0.03, -7.9, 28.2], [2.2, -2.62, 28.09], [-1.31, -9.49, 27.15], [0.75, -8.67, 26.11], [-2.6, -7.96, 26.02], [-2.72, -4.96, 36.71], [5.01, -5.82, 36.41], [-4.09, -6.5, 35.54], [0.76, -8.66, 34.43], [0.2, -10.96, 34.41], [-2.79, -4.89, 32.36], [5.04, -5.65, 32.33], [-4.11, -6.46, 31.27], [0.82, -8.68, 30.23], [0.19, -10.95, 30.18], [-2.8, -4.91, 28.04], [5.06, -5.67, 28.14], [-4.16, -6.46, 26.93], [-2.02, -5.73, 25.91], [0.1, -10.9, 25.95]], "largest_force_eV_per_A": 0.067}, "run_times": ["structure search with the learned potential PET-MAD and D3 (168 atoms): 732 s on 16 vCPUs (AMD EPYC).", "r²SCAN+rVV10 potentials and edges of a bulk crystal in our DFT code (12 atoms): 6 s on 16 vCPUs (AMD EPYC).", "HSE06 band edges of a bulk crystal in our DFT code (12 atoms): 10 s on 16 vCPUs (AMD EPYC).", "r²SCAN+rVV10 relaxation of a slab in our DFT code, 3 runs (60 to 168 atoms): 59 to 448 s each on 16 vCPUs (AMD EPYC).", "r²SCAN+rVV10 single point of a slab in our DFT code, 3 runs (60 to 168 atoms): 69 to 376 s each on 16 vCPUs (AMD EPYC)."]}